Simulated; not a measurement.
{"formula": "Sr(H2PO4)2", "space_group": "P1", "property": "effective masses", "method": {"name": "r²SCAN+rVV10 without spin–orbit coupling or phonons, as the bare bands' conductivity masses, averaged over each edge's carriers at 300 K", "program": "The DFT code and BoltzTraP2 26.3.1", "known_error": "We have no test on bands as narrow as its holes', whose masses depend strongly on the functional, and whose real carriers often hop as small polarons, while in our tests the electrons' masses of 12 semiconductors were 8% off HSE06's."}, "notes": ["A carrier's mass is the harmonic mean over directions.", "The distance to the next band is the least at one k-point, among the states within 0.1 eV of the edge.", "A density-of-states mass gives the effective density of states at 300 K, and can lie under the conductivity mass where a band isn't parabolic.", "Coordinates of k are in the reciprocal axes of the conventional cell.", "The remaining notes are on the crystal's structure and ground state.", "The gap in r²SCAN+rVV10 is typically 20 to 30% too narrow, by our tests."], "structure": {"cell": {"a": 5.755, "b": 7.629, "c": 8.209, "alpha": 108.67, "beta": 109.47, "gamma": 94.44}, "sites": [["Sr", "1a", 0, 0, 0], ["Sr", "1a", 0.3603, 0.6051, 0.8311], ["H", "1a", 0.04, 0.1701, 0.6454], ["H", "1a", 0.2023, 0.8244, 0.4341], ["H", "1a", 0.3289, 0.435, 0.1909], ["H", "1a", 0.4263, 0.2847, 0.4232], ["H", "1a", 0.6069, 0.9786, 0.486], ["H", "1a", 0.6953, 0.3234, 0.925], ["H", "1a", 0.7711, 0.6207, 0.347], ["H", "1a", 0.9369, 0.3185, 0.4085], ["P", "1a", 0.017, 0.5701, 0.1187], ["P", "1a", 0.3569, 0.0396, 0.725], ["P", "1a", 0.6744, 0.0472, 0.2666], ["P", "1a", 0.69, 0.5555, 0.5648], ["O", "1a", 0.0242, 0.6556, 0.3149], ["O", "1a", 0.1346, 0.7049, 0.0552], ["O", "1a", 0.1533, 0.393, 0.1008], ["O", "1a", 0.2159, 0.2137, 0.7345], ["O", "1a", 0.2291, 0.9011, 0.7792], ["O", "1a", 0.3383, 0.9499, 0.52], ["O", "1a", 0.4384, 0.1268, 0.2399], ["O", "1a", 0.4531, 0.4058, 0.5291], ["O", "1a", 0.6172, 0.5886, 0.374], ["O", "1a", 0.6303, 0.1306, 0.8471], ["O", "1a", 0.6708, 0.878, 0.109], ["O", "1a", 0.6924, 0.7249, 0.7219], ["O", "1a", 0.7393, 0.4735, 0.9827], ["O", "1a", 0.7554, 0.0145, 0.4585], ["O", "1a", 0.909, 0.1981, 0.3014], ["O", "1a", 0.9248, 0.4738, 0.5943]], "relaxed_in": "r²SCAN+rVV10", "starting_structure": "a guess, made by putting other elements into another crystal's structure, and relaxing or resizing it with learned potentials"}, "values": {"electron_mass_mₑ": 0.51, "electron_masses_by_direction_mₑ": {"at 15° from c": 0.5, "at 22° from [1−10]": 0.51, "at 25° from [110]": 0.53}, "electron_density_of_states_mass_mₑ": 0.5, "effective_density_of_conduction_states_at_300_K_per_cm3": 9e+18, "conduction_bottom_at": "Γ", "distance_to_the_next_conduction_band_eV": 2.17, "hole_mass_mₑ": 18, "hole_masses_by_direction_mₑ": {"at 19° from [011]": 9.6, "at 10° from [101]": 23, "at 28° from a": 47}, "hole_density_of_states_mass_mₑ": 14, "effective_density_of_valence_states_at_300_K_per_cm3": 1.3e+21, "valence_top_at": "zone-boundary point k = (0.5, −0.5, 0)", "distance_to_the_next_valence_band_eV": 0.02}, "ground_state": {"method": "r²SCAN+rVV10", "program": "dft", "energy_above_hull_meV_per_atom": 0, "magnetic_order": "none"}, "run_times": {"this_property": ["r²SCAN+rVV10 single point with band energies, 5 runs (30 atoms, 36 k-points): from 36 s (bands at 88 k-points) to 71 s (bands at 320 k-points) on 16 vCPUs (Intel Xeon), summing to 4.5 min.", "BoltzTraP2, band interpolation and Boltzmann transport (30 atoms, 8 bands, 586 irreducible k-points): 7 s on 4 vCPUs (AMD EPYC).", "Together these used 73 vCPU-minutes."]}}